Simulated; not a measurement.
{"material": "Cmc2₁ MoP₂(111) on I-42d AgGaS₂(101)", "family": "metals on semiconductors and insulators", "design": {"substrate": "AgGaS2", "film": "MoP2", "fit": 1}, "method": "One abrupt interface between two stoichiometric slabs in vacuum, at 0 K, with the film strained to the substrate. Indices are on the axes of each space group's standard setting. Each crystal was relaxed beforehand in r²SCAN+rVV10 in VASP. The learned potential PET-MAD ranked its faces and endings, and with D3 chose the arrangement, and but for magnetic metals and some other magnets set the film's thinning and inner displacements and each slab's far face, which DFT holds as they are. r²SCAN+rVV10 in our DFT code (PAW, 480 eV, dipole correction) relaxed up to 6 Å on each side of the interface, and the same atoms of each slab alone, for up to three pairs of endings. The values are those of the pair with the highest work of separation less the cost of its two cuts, which is the potential's less what the bare slabs gain in DFT. Band edges are those of the unstrained bulk crystals in HSE06, plus any spin–orbit shift from r²SCAN in VASP, lined up by the atoms' potentials in each slab's middle, and followed to the interface along any field there.", "check_against_measurements": {"summary": "The barriers were compared with published measurements on 249 pairs, whatever face was measured and with a pair's two barriers related by its measured gap, and were 0.45 eV off for electrons and 0.53 for holes (root mean square), with the largest misses on wide gaps. Their differences between two substrates under one metal beat predicting none, though for electrons only narrowly without the gaps of over 5 eV, but those between two metals on one substrate didn't: they were 0.44 eV off against 0.38, though 70% of those measured at 0.2 eV or more had the right sign. The works were compared with those of 62 pairs, mostly from liquid drops on ceramics or glass and then raised by 28% (the median by which the solid metals' calculated surface energies exceed their liquids' measured surface tensions), and were 0.76 J/m² too high on average, most of all on nitrides, SiC and diamond, and their differences were worse than predicting none (1.04 against 0.54 J/m²). The dipole is unchecked. Where two metals' barriers were calculated to differ by 0.65 eV or more, the measured difference was typically a third of that, so a ranking of metals is the calculation's, and may not hold in real contacts. The 25 electron barriers that were calculated at 0.6 eV or less, with 1.5 eV or more for holes, were 0.5 eV too low on average. About a fifth of the library was added after this comparison: most of its magnets, ordered alloys and semimetals, every crystal of over 24 atoms, and those with Pr, Nd or a noble gas. Eleven electron barriers with those metals, seven of them Cr's, were then 0.77 eV off, or 0.43 without Cr on BN, which was 2.2 eV too low. Three more were stopped unfinished.", "properties": {"electron barrier": {"bar": "missed, with an error in a change of substrate of 0.63 eV, against a bar of 0.40 and 1.31 for predicting no change", "least_change_taken_as_resolved": "0.65 eV"}, "hole barrier": {"bar": "missed, with an error in a change of substrate of 0.80 eV, against a bar of 0.40 and 1.71 for predicting no change", "least_change_taken_as_resolved": "0.8 eV"}}, "failed": {"a barrier's change between two metals on one substrate": "an error of 0.44 eV, against a bar of 0.40 and 0.38 for predicting no change", "work of separation": "an error in a change of 1.04 J/m², against a bar of 0.45 and 0.54 for predicting no change"}}, "known_limit": "Against measurements of liquid metals on crystals with a gap, this method's works of separation did worse than predicting no change. They are those of ideal, clean faces, and can be many times the measured ones, above all on diamond, SiC and nitrides. Our DFT code often warns that a k-mesh, which is shifted off Γ, lacks the crystal's symmetry. For 107 bulk crystals with that warning, the HSE06 gaps were within 0.1 eV of VASP's. Its effect on the slabs is untested.", "warnings": ["Nothing tests how far the two crystals would react in time, or whether this interface could be grown. Other faces, endings or oxygen contents can give very different values."], "caution": "Some of these results are doubtful; see the notes after them.", "substrate": {"formula": "AgGaS2", "space_group": "I-42d", "lattice_lengths_A": [5.735, 5.735, 10.313], "face": "(101)", "cells_in_the_ending": 1, "outer_planes_before_relaxing": "Ag, S at 0.6 Å, Ag at 1.3 Å, S at 2.1 Å", "on_the_relaxed_bare_face": "each element's outermost atom lies at a depth of 0.0 Å for S, 0.4 Å for Ag and 2.0 Å for Ga", "hse06_gap_eV": 2.27, "r2scan_rvv10_gap_without_spin_orbit_coupling_eV": 1.56, "spin_orbit_coupling_included": true, "bare_ionisation_energy_eV": 6.22, "bare_electron_affinity_eV": 3.95}, "film": {"formula": "MoP2", "space_group": "Cmc2_1", "lattice_lengths_A": [3.156, 11.183, 4.99], "face": "(111)", "cells_in_the_ending": 1, "outer_planes_before_relaxing": "MoP₂, P at 0.5 Å, Mo at 1.0 Å, P at 1.4 Å", "on_the_relaxed_bare_face": "each element's outermost atom lies at a depth of 0.0 Å for P and 0.3 Å for Mo", "note": "The lattice lengths are the unstrained crystal's, and the bare levels the strained film's.", "bare_work_function_eV": 4.86}, "fit": "3 cells of MoP₂(111) on 3 of AgGaS₂(101), with [1-10] along [010], in 101.5 Å² and 210 atoms; the film is strained by +1.3% and −1.6% in the plane and +0.4% along its normal", "values": {"electron_barrier_eV": 0.97, "hole_barrier_eV": 1.3, "work_of_separation_J_per_m2": 1.16, "shortest_distance_across_A": 2.43, "interface_dipole_eV": -0.05}, "standard_errors": {}, "definitions": {"electron_barrier_eV": "The substrate's conduction edge less the Fermi level.", "hole_barrier_eV": "The Fermi level less the substrate's valence edge.", "work_of_separation_J_per_m2": "The energy to part the interface into two relaxed slabs, with the film still strained.", "shortest_distance_across_A": "The shortest distance between an atom of the substrate and one of the film.", "interface_dipole_eV": "How far joining raises the film's levels against the substrate's, from where a common vacuum level puts them."}, "search": ["the learned potential PET-MAD, with D3's dispersion, relaxed 64 placings of 2 pairs of endings, and has a work of separation of 1.23 J/m² for this one", "AgGaS₂ ends, before relaxing and in one cell of its face, in Ag, S at 0.6 Å, Ag at 1.3 Å, S at 2.1 Å", "MoP₂ ends, before relaxing and in one cell of its face, in MoP₂, P at 0.5 Å, Mo at 1.0 Å, P at 1.4 Å"], "other_endings": ["in the same DFT with AgGaS₂ ending in S, Ga at 0.4 Å, S at 1.1 Å, Ga at 1.7 Å, which ranks 0.29 J/m² behind: electron barrier 1.00 eV, hole barrier 1.27 eV, dipole −0.43 eV and work of separation 0.88 J/m², with a bare ionisation energy of 6.57 eV for AgGaS₂ and P–S nearest across (its joined cell's furthest atom, of S, moved 0.87 Å)"], "bonding": "shortest distance across 2.43 Å (P–Ag, the film's atom first); contacts within 1.17 times their covalent radii and 0.7 Å of both atoms' shortest: P–Ag 7.9 per nm² at 2.43–2.82 Å, Mo–S 3.0 per nm² at 2.49–2.62 Å, Mo–Ag 3.9 per nm² at 2.79–3.09 Å", "structure": {"cell_A": [[5.735, 0.0, 0.0], [-2.867, 17.7, 0.0], [0.0, 0.0, 50.4]], "symbols": "S Ga S Ga S Ag S Ag S Ga S Ga S Ag S Ag S Ga S Ga S Ag S Ag S Ga S Ga S Ag S Ag S Ga S Ga S Ag S Ag S Ga S Ga S Ag S Ag S Ga S Ga S Ag S Ag S Ga S Ga S Ag S Ag S Ga S Ga S Ag S Ag S Ga S Ga S Ag S Ag S Ga S Ga S Ag S Ag S Ga S Ga S Ag S Ag S Ga S Ga S Ag S Ag S Ga S Ga S Ag S Ag S Ga S Ga S Ag S Ag P Mo P P Mo P P Mo P P Mo P P Mo P P Mo P P Mo P P Mo P P Mo P P Mo P P Mo P P Mo P P Mo P P Mo P P Mo P P Mo P P Mo P P Mo P P Mo P P Mo P P Mo P P Mo P P Mo P P Mo P P Mo P P Mo P P Mo P P Mo P P Mo P P Mo P", "substrate_atoms": 120, "positions_from_the_learned_potential_A": [[-1.35, 15.21, 6.6], [-0.34, 16.86, 7.61], [1.59, 12.96, 7.39], [2.87, 14.66, 8.16], [1.55, 16.51, 8.72], [0.13, 12.62, 9.43], [-1.68, 14.28, 10.1], [-0.01, 16.09, 10.69], [1.43, 12.13, 11.55], [2.87, 13.85, 11.99], [1.65, 15.67, 12.61], [2.87, 17.49, 13.24], [-1.43, 13.31, 13.68], [-0.0, 15.24, 14.49], [-1.65, 17.06, 15.12], [2.87, 12.99, 15.74], [1.43, 14.92, 16.56], [2.87, 16.63, 17.0], [-1.22, 12.56, 17.62], [-0.0, 14.38, 18.25], [-1.43, 16.1, 18.69], [2.87, 12.13, 19.5], [1.22, 13.95, 20.13], [2.87, 15.77, 20.76], [-1.43, 11.8, 21.57], [-0.0, 13.52, 22.01], [-1.22, 15.34, 22.64], [-0.0, 17.17, 23.26], [1.43, 12.98, 23.7], [2.87, 14.91, 24.52], [1.22, 16.74, 25.14], [-0.21, 12.83, 25.64], [-1.6, 14.61, 26.71], [-0.05, 16.31, 27.02], [1.45, 12.12, 27.47], [2.53, 13.97, 28.28], [1.23, 15.74, 28.77], [0.23, 11.77, 29.65], [2.98, 13.23, 30.39], [-0.62, 14.62, 30.05], [4.38, 3.41, 6.6], [-0.34, 5.06, 7.61], [1.59, 1.16, 7.39], [2.87, 2.86, 8.16], [1.55, 4.71, 8.72], [0.13, 0.82, 9.43], [4.06, 2.48, 10.1], [-0.01, 4.29, 10.69], [1.43, 0.33, 11.55], [2.87, 2.05, 11.99], [1.65, 3.87, 12.61], [2.87, 5.69, 13.24], [4.3, 1.51, 13.68], [-0.0, 3.44, 14.49], [4.08, 5.26, 15.12], [2.87, 1.19, 15.74], [1.43, 3.12, 16.56], [2.87, 4.83, 17.0], [4.52, 0.76, 17.62], [-0.0, 2.58, 18.25], [4.3, 4.3, 18.69], [2.87, 0.33, 19.5], [1.22, 2.15, 20.13], [2.87, 3.97, 20.76], [4.3, 0.0, 21.57], [-0.0, 1.72, 22.01], [4.52, 3.54, 22.64], [-0.0, 5.37, 23.26], [1.43, 1.18, 23.7], [2.87, 3.11, 24.52], [1.22, 4.94, 25.14], [0.19, 0.69, 25.87], [4.52, 2.73, 26.43], [0.11, 4.46, 27.06], [1.78, 0.47, 27.85], [3.29, 2.19, 28.24], [1.97, 4.11, 28.42], [1.59, 0.09, 30.37], [4.88, 1.7, 29.83], [1.05, 3.28, 30.48], [1.52, 9.31, 6.6], [2.53, 10.96, 7.61], [4.46, 7.06, 7.39], [0.01, 8.76, 8.16], [-1.31, 10.61, 8.72], [2.99, 6.72, 9.43], [1.19, 8.38, 10.1], [2.86, 10.19, 10.69], [4.3, 6.23, 11.55], [-0.0, 7.95, 11.99], [-1.22, 9.77, 12.61], [-0.0, 11.59, 13.24], [1.43, 7.41, 13.68], [2.87, 9.34, 14.49], [1.22, 11.16, 15.12], [-0.0, 7.09, 15.74], [-1.43, 9.02, 16.56], [-0.0, 10.73, 17.0], [1.65, 6.66, 17.62], [2.87, 8.48, 18.25], [1.43, 10.2, 18.69], [-0.0, 6.23, 19.5], [4.08, 8.05, 20.13], [-0.0, 9.87, 20.76], [1.43, 5.9, 21.57], [2.87, 7.62, 22.01], [1.65, 9.44, 22.64], [2.87, 11.27, 23.26], [4.3, 7.08, 23.7], [-0.0, 9.01, 24.52], [-1.65, 10.84, 25.14], [3.02, 6.63, 25.86], [1.46, 8.57, 26.53], [2.81, 10.34, 26.96], [4.57, 6.21, 27.82], [0.04, 8.1, 28.26], [-1.4, 9.9, 28.62], [3.09, 5.84, 30.05], [1.27, 7.69, 30.11], [2.65, 9.93, 30.47], [-0.81, 8.3, 43.8], [-0.97, 6.05, 43.23], [2.67, 4.8, 42.95], [-0.26, 3.73, 42.92], [2.87, 8.43, 42.54], [1.3, 6.47, 42.51], [4.17, 6.81, 41.16], [3.93, 4.34, 40.83], [2.7, 9.2, 40.3], [-0.15, 8.01, 40.06], [1.99, 6.8, 40.03], [0.39, 4.9, 39.82], [3.26, 5.21, 38.63], [4.0, 8.64, 38.26], [1.83, 7.58, 37.69], [4.67, 6.37, 37.47], [1.11, 5.19, 37.44], [0.47, 9.17, 37.21], [2.37, 3.6, 36.03], [3.12, 7.05, 35.66], [0.94, 5.98, 35.11], [3.77, 4.77, 34.86], [0.21, 3.6, 34.83], [-0.41, 7.57, 34.63], [2.47, 7.89, 33.39], [2.28, 5.45, 33.11], [0.06, 4.44, 32.48], [4.02, 9.14, 32.45], [0.28, 7.99, 32.38], [4.41, 6.07, 32.07], [3.97, 2.4, 43.8], [3.81, 0.15, 43.23], [-1.16, 16.6, 42.95], [1.66, 15.53, 42.92], [1.91, 2.53, 42.54], [0.35, 0.57, 42.51], [3.21, 0.91, 41.16], [0.11, 16.14, 40.83], [1.75, 3.3, 40.3], [4.63, 2.1, 40.06], [1.04, 0.9, 40.03], [2.3, 16.7, 39.82], [-0.56, 17.01, 38.63], [3.05, 2.74, 38.26], [0.88, 1.68, 37.69], [3.71, 0.47, 37.47], [-2.71, 17.0, 37.44], [-0.49, 3.27, 37.21], [-1.43, 15.42, 36.04], [2.15, 1.14, 35.66], [5.69, 0.09, 35.12], [-0.01, 16.58, 34.9], [2.16, 15.42, 34.84], [4.33, 1.68, 34.6], [1.42, 1.98, 33.38], [-1.53, 17.22, 33.15], [2.07, 16.2, 32.36], [2.91, 3.21, 32.37], [4.93, 2.05, 32.29], [3.43, 0.09, 32.17], [0.14, 14.2, 43.8], [-0.02, 11.95, 43.23], [3.62, 10.7, 42.95], [0.7, 9.63, 42.92], [-1.91, 14.33, 42.54], [2.26, 12.37, 42.51], [-0.61, 12.71, 41.16], [-0.85, 10.24, 40.83], [-2.08, 15.1, 40.3], [0.8, 13.91, 40.06], [2.95, 12.7, 40.03], [1.34, 10.8, 39.82], [-1.52, 11.11, 38.63], [-0.78, 14.54, 38.26], [2.79, 13.48, 37.69], [-0.11, 12.27, 37.47], [2.06, 11.09, 37.44], [1.42, 15.07, 37.21], [3.35, 9.51, 36.04], [-1.63, 12.96, 35.66], [1.94, 11.88, 35.09], [-0.97, 10.69, 34.88], [1.2, 9.5, 34.85], [0.59, 13.49, 34.58], [3.46, 13.82, 33.42], [3.3, 11.35, 33.11], [1.11, 10.32, 32.48], [-0.73, 15.04, 32.48], [1.32, 13.89, 32.32], [-0.25, 11.92, 32.03]], "relaxed_positions_A": [[-1.35, 15.21, 6.6], [-0.34, 16.86, 7.61], [1.59, 12.96, 7.39], [2.87, 14.66, 8.16], [1.55, 16.51, 8.72], [0.13, 12.62, 9.43], [-1.68, 14.28, 10.1], [-0.01, 16.09, 10.69], [1.43, 12.13, 11.55], [2.87, 13.85, 11.99], [1.65, 15.67, 12.61], [2.87, 17.49, 13.24], [-1.43, 13.31, 13.68], [0.0, 15.24, 14.49], [-1.65, 17.06, 15.12], [2.87, 12.99, 15.74], [1.43, 14.92, 16.56], [2.87, 16.63, 17.0], [-1.22, 12.56, 17.62], [0.0, 14.38, 18.25], [-1.43, 16.1, 18.69], [2.87, 12.13, 19.5], [1.22, 13.95, 20.13], [2.87, 15.77, 20.76], [-1.43, 11.8, 21.57], [0.0, 13.52, 22.01], [-1.22, 15.34, 22.64], [0.0, 17.17, 23.26], [1.43, 12.98, 23.7], [2.87, 14.91, 24.52], [1.22, 16.74, 25.14], [-0.17, 12.82, 25.66], [-1.62, 14.59, 26.7], [-0.05, 16.26, 27.0], [1.45, 12.07, 27.47], [2.54, 13.91, 28.3], [1.21, 15.67, 28.76], [0.17, 11.67, 29.61], [2.95, 13.17, 30.41], [-0.58, 14.51, 30.1], [4.38, 3.41, 6.6], [-0.34, 5.06, 7.61], [1.59, 1.16, 7.39], [2.87, 2.86, 8.16], [1.55, 4.71, 8.72], [0.13, 0.82, 9.43], [4.06, 2.48, 10.1], [-0.01, 4.29, 10.69], [1.43, 0.33, 11.55], [2.87, 2.05, 11.99], [1.65, 3.87, 12.61], [2.87, 5.69, 13.24], [4.3, 1.51, 13.68], [0.0, 3.44, 14.49], [4.08, 5.26, 15.12], [2.87, 1.19, 15.74], [1.43, 3.12, 16.56], [2.87, 4.83, 17.0], [4.52, 0.76, 17.62], [0.0, 2.58, 18.25], [4.3, 4.3, 18.69], [2.87, 0.33, 19.5], [1.22, 2.15, 20.13], [2.87, 3.97, 20.76], [4.3, 0.0, 21.57], [0.0, 1.72, 22.01], [4.52, 3.54, 22.64], [0.0, 5.37, 23.26], [1.43, 1.18, 23.7], [2.87, 3.11, 24.52], [1.22, 4.94, 25.14], [0.21, 0.68, 25.86], [4.52, 2.69, 26.44], [0.12, 4.42, 27.06], [1.79, 0.42, 27.84], [3.31, 2.11, 28.26], [1.96, 4.03, 28.44], [1.62, -0.02, 30.36], [4.88, 1.52, 29.86], [0.9, 3.35, 30.46], [1.52, 9.31, 6.6], [2.53, 10.96, 7.61], [4.46, 7.06, 7.39], [0.01, 8.76, 8.16], [-1.31, 10.61, 8.72], [2.99, 6.72, 9.43], [1.19, 8.38, 10.1], [2.86, 10.19, 10.69], [4.3, 6.23, 11.55], [0.0, 7.95, 11.99], [-1.22, 9.77, 12.61], [0.0, 11.59, 13.24], [1.43, 7.41, 13.68], [2.87, 9.34, 14.49], [1.22, 11.16, 15.12], [0.0, 7.09, 15.74], [-1.43, 9.02, 16.56], [0.0, 10.73, 17.0], [1.65, 6.66, 17.62], [2.87, 8.48, 18.25], [1.43, 10.2, 18.69], [0.0, 6.23, 19.5], [4.08, 8.05, 20.13], [0.0, 9.87, 20.76], [1.43, 5.9, 21.57], [2.87, 7.62, 22.01], [1.65, 9.44, 22.64], [2.87, 11.27, 23.26], [4.3, 7.08, 23.7], [0.0, 9.01, 24.52], [-1.65, 10.84, 25.14], [3.05, 6.61, 25.87], [1.44, 8.52, 26.52], [2.8, 10.3, 26.94], [4.56, 6.15, 27.84], [0.0, 8.06, 28.26], [-1.45, 9.84, 28.61], [3.07, 5.83, 30.09], [1.27, 7.68, 30.08], [2.58, 9.93, 30.5], [-0.78, 8.34, 43.83], [-0.94, 6.1, 43.26], [2.7, 4.85, 42.97], [-0.22, 3.77, 42.94], [2.9, 8.48, 42.56], [1.34, 6.52, 42.53], [4.2, 6.85, 41.19], [3.96, 4.39, 40.86], [2.73, 9.24, 40.32], [-0.12, 8.05, 40.08], [2.02, 6.84, 40.05], [0.42, 4.94, 39.85], [3.29, 5.26, 38.65], [4.03, 8.69, 38.28], [1.87, 7.63, 37.71], [4.7, 6.41, 37.5], [1.14, 5.24, 37.46], [0.5, 9.22, 37.23], [2.42, 3.65, 36.05], [3.15, 7.11, 35.67], [0.98, 6.05, 35.14], [3.82, 4.84, 34.9], [0.26, 3.68, 34.84], [-0.37, 7.64, 34.64], [2.5, 7.94, 33.37], [2.3, 5.53, 33.13], [0.08, 4.5, 32.48], [4.06, 9.18, 32.43], [0.32, 8.03, 32.34], [4.42, 6.11, 32.09], [4.0, 2.44, 43.83], [3.84, 0.2, 43.26], [-1.12, 16.65, 42.97], [1.69, 15.57, 42.94], [1.94, 2.58, 42.56], [0.38, 0.62, 42.53], [3.24, 0.95, 41.19], [0.14, 16.19, 40.86], [1.78, 3.34, 40.32], [4.66, 2.15, 40.08], [1.07, 0.94, 40.05], [2.33, 16.74, 39.85], [-0.53, 17.06, 38.65], [3.08, 2.79, 38.28], [0.91, 1.73, 37.71], [3.75, 0.51, 37.5], [-2.68, 17.04, 37.46], [-0.46, 3.32, 37.23], [-1.4, 15.46, 36.06], [2.18, 1.21, 35.68], [5.74, 0.15, 35.14], [0.02, 16.64, 34.93], [2.21, 15.48, 34.85], [4.37, 1.74, 34.62], [1.43, 2.02, 33.36], [-1.53, 17.3, 33.15], [2.07, 16.21, 32.35], [2.95, 3.27, 32.41], [4.93, 2.11, 32.28], [3.45, 0.11, 32.19], [0.18, 14.24, 43.83], [0.01, 12.0, 43.26], [3.65, 10.75, 42.97], [0.73, 9.67, 42.94], [-1.88, 14.38, 42.56], [2.29, 12.42, 42.53], [-0.58, 12.75, 41.19], [-0.81, 10.29, 40.86], [-2.04, 15.14, 40.32], [0.83, 13.95, 40.08], [2.98, 12.74, 40.05], [1.38, 10.84, 39.85], [-1.48, 11.16, 38.65], [-0.74, 14.59, 38.28], [2.82, 13.53, 37.71], [-0.08, 12.31, 37.5], [2.1, 11.14, 37.46], [1.46, 15.12, 37.23], [3.39, 9.55, 36.06], [-1.61, 13.01, 35.68], [1.98, 11.94, 35.12], [-0.94, 10.74, 34.91], [1.25, 9.56, 34.86], [0.62, 13.54, 34.61], [3.48, 13.84, 33.41], [3.31, 11.42, 33.11], [1.1, 10.38, 32.54], [-0.71, 15.06, 32.51], [1.34, 13.91, 32.33], [-0.23, 11.96, 32.01]], "largest_force_eV_per_A": 0.06}, "notes_on_the_results": {"warnings": ["The joined cell has rearranged, moving an atom of Ag in AgGaS₂ by 1.8 Å, and another search could end elsewhere."]}, "run_times": ["structure search with the learned potential PET-MAD and D3 (210 atoms): 715 s on 16 vCPUs (AMD EPYC).", "r²SCAN+rVV10 potentials and edges of a bulk crystal in our DFT code (8 atoms): 6 s on 16 vCPUs (AMD EPYC).", "HSE06 band edges of a bulk crystal in our DFT code (8 atoms): 11 s on 16 vCPUs (AMD EPYC).", "r²SCAN+rVV10 relaxation of a slab in our DFT code, 5 runs (90 to 210 atoms): 181 to 1,375 s each on 16 vCPUs (AMD EPYC, Intel Xeon).", "r²SCAN+rVV10 single point of a slab in our DFT code, 2 runs (210 atoms): 282 to 469 s each on 60 vCPUs (AMD EPYC).", "r²SCAN+rVV10 single point of a slab in our DFT code, 3 runs (90 to 120 atoms): 93 to 328 s each on 16 vCPUs (AMD EPYC, Intel Xeon)."]}